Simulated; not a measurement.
{"formula": "Y2Ni3AuSi4", "space_group": "P-4m2", "property": "Bader charges", "method": {"name": "r²SCAN, with Bader's analysis of the density", "program": "our DFT code", "known_error": "In our tests on over 100 crystals, our DFT code's and VASP's mean charges of an element differed by 0.01 e in the median, and by about 0.3 e at most, in perchlorates, where our DFT code's match a calculation with all the electrons."}, "notes": ["Sites are numbered by element in the order of the structure's list, and are given only where an element's atoms differ by 0.05 e or more.", "A Bader charge is not an oxidation state: in a salt it's usually smaller, and in an alloy it also counts how the atoms share the space.", "Our own script averages the atoms' charges, and gives any maximum of the density on a bond between two like atoms of a non-metal or metalloid to those atoms.", "Electrons between the atoms, as in an electride, count as an atom's unless the density has a maximum there.", "The values leave out spin–orbit coupling."], "values": {"mean_charges_e": {"Y": 1.73, "Ni": -0.79, "Au": -1.32, "Si": 0.06}, "charges_of_unlike_sites_e": {"Ni1": -0.27, "Ni2": -1.05, "Si1": 0.09, "Si2": 0.09, "Si3": 0.02}, "mean_basin_volumes_Å3": {"Y": 14.4, "Ni": 14.8, "Au": 21.9, "Si": 14.9}}, "structure": {"cell": {"a": 4.001, "c": 9.659}, "sites": [["Y", "2g", 0, 0.5, 0.2604], ["Ni", "1a", 0, 0, 0], ["Ni", "2g", 0, 0.5, 0.6178], ["Au", "1b", 0.5, 0.5, 0], ["Si", "1c", 0.5, 0.5, 0.5], ["Si", "1d", 0, 0, 0.5], ["Si", "2g", 0, 0.5, 0.8522]], "relaxed_in": "r²SCAN", "starting_structure": "a guess, made by putting other elements into a known structure and scaling its cell"}, "ground_state": {"method": "r²SCAN", "program": "our DFT code", "energy_above_hull_meV_per_atom": 5, "magnetic_order": "none"}, "run_times": {"this_property": ["Our DFT code, r²SCAN single point with Bader charges (10 atoms, 576 k-points): 48 s on 4 vCPUs (AMD EPYC)."]}}